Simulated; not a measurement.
{"film": "amorphous Ga–Zn oxide (Ga:Zn = 2:1)", "defect": "one added O", "series": "Added O atoms in amorphous Ga–Zn oxide (Ga:Zn = 2:1), from site to site", "method": "Plane-wave PAW DFT in our DFT code, at the one k-point (¼, ¼, ¼) and at the film's own fixed lattice. r²SCAN found the structures, with the middle of a smooth cutoff at 330 eV in the searches and then at 540 eV. HSE06, DD-PBE0 and HISS are single points at those structures, at 510 eV. DD-PBE0 has 1/ε∞ = 0.313 of exact exchange, by the film's calculated ε∞, and HISS is a double range-separated hybrid. An even number of electrons was relaxed without spin, and then tested for a lower magnetic state in r²SCAN, but in the hybrids only at a peroxide's saddles with a narrow gap. \"HSE06, relaxed\" is no single point, but has each structure converged again in HSE06. At each charge DFT relaxed starting structures about the site. Where a first round of those gave a form of the wanted sort, with an even number of electrons, a learned potential proposed more. The lowest form of that sort was taken, which needn't be the lowest in the cell. Where hops were searched, it then settled, step by step, into any lower minimum that it reaches with its charge kept, either over less than 0.2 eV or, if that minimum is no hop away, by a way no higher than its lowest hop. The film wasn't annealed about it. At −2 the added O is an oxide ion like the rest, and is taken to be the one that is left over when all O are matched to the perfect film's sites by the least movement. At 0 two O are bonded, as a peroxide. The first starts lay within about 3.5 Å of the chosen O, and were followed wherever they relaxed to. The charge −1, which has one hole within 4.2 Å of the added O, was searched from their forms. A single hole counts as trapped if two atoms have at least 0.45 of its spin in r²SCAN, by Hirshfeld's moments. r²SCAN tends to spread a hole, and to distort the film too little about it. It may find none where a hybrid would, and the hybrids' single points may bind one too weakly. That, or a missed form, would make the correlation energy U too low. So a hole was also relaxed in HSE06 directly, with the metals pushed back from one O near the defect, and the spin set there. It began from r²SCAN's lowest minimum, or from the form with no hole, and r²SCAN's starts may include its result. In \"HSE06, relaxed\", levels and comparisons between sites take the lower of the two forms, unless that hole went over 4.2 Å away. Where it's over 0.1 eV the lower, those comparisons leave out the other methods' values that involve this charge, as a film's means always do. They leave out those values in every method where HSE06's hole didn't stay at the defect, and r²SCAN's lies over 0.2 eV above one that spread or went elsewhere. A hop moves the defect by over 1.5 Å, or changes which anions are bonded to each other. It keeps its charge all the way, and in r²SCAN has a barrier back of at least 0.15 eV. Ways on which the charge leaves for a band weren't aimed at, and don't count. An oxide ion often moves by pushing on the next, so any O within 3 Å of it may make that move. But where the spare's own place moves no more than 1.5 Å, it's called a rearrangement, and isn't ranked among the ion's hops. A peroxide's paths were searched without spin, so a lower one on which its two holes part would be missed. A hop's barrier is r²SCAN's highest saddle over the start, with no zero-point energy or correction for images. Where it has several, those within 0.1 eV of that one were tested too, and some lower ones, as where its prefactor is large. So was every saddle at which a peroxide's bond is over 1.6 Å long, or shared with a third O, as the hybrids raise those. Its rate adds the waiting time over any of them that lengthens the wait by a quarter or more in some method. An untested one may still be the slowest. A rate is along that one way, and counts no time in any minimum but the start. A hop's end may fall further. A single hop may be undone, so these aren't the activation energies of diffusion. Climbing-image nudged elastic bands (NEBs) ran towards the likeliest neighbouring minima. A saddle was sought at each hump, and any that converged was relaxed down both sides, until saddles, or NEBs with no hump, joined the two ends, or a few rounds had run. The lowest hops found are given, with each sort of end in turn. Rates are from harmonic transition-state theory with quantum modes and no thermal expansion, times Skodje and Truhlar's tunnelling factor for a parabolic barrier. A prefactor is one saddle's rate divided by exp(−barrier/kT), so it includes the zero-point energy, which the barrier leaves out. Every method's rate has r²SCAN's prefactor, in which any other mode within 15 cm⁻¹ of zero counts as 15. The modes are the whole cell's, at the lower cutoff. Structures and charges are r²SCAN's. A way that was still unjoined after a few rounds of NEBs was dropped, unless those put it under every joined hop, in which case more were run. In, Ga and Zn count as bonded to O, F or N within 2.65, 2.35 and 2.5 Å, and to Cl within 0.35 more. Two anions are bonded within 2.1 Å, or 2.3 with Cl. A metal's count of O leaves out an added O₂. Its bond to O is broken or made if it passes that length by 0.15 Å on both sides.", "film's_making": "The film is modelled by 8 cubic, periodic and stoichiometric cells of 168 atoms, with no surface and no hydrogen of their own. A learned potential cooled each from a melt, at 10 K/ps from 1,900 to 700 K, at no pressure. r²SCAN relaxed the cells to zero pressure, though a cube keeps a shear stress of about 1 GPa, and aged them: it put a vacancy (neutral, and +2) or a proton at each O, or a hydride beside each metal atom, relaxed, undid that and relaxed again, and kept any form that was over 0.04 eV lower with no O–O or metal–metal bond. A wider search can still find lower ones. A sputtered or ALD film isn't made so, and its structure may differ.", "known_errors": "At 14 sites of seven such defects in two compositions, r²SCAN's search was repeated with about twice the starts and paths. Two, of F and Cl in an O's place, found lower starts and hadn't ended. Of the others' 14 lowest barriers, eight stayed within 0.05 eV, and six fell, by 3 to 23%, so a lower hop is often missed. Converged again in cells four times as large, in r²SCAN at the lower cutoff, 13 barriers moved by 0.06 eV (root mean square; 4% of their mean), and one of them by about 20%. Another, which moves 26 atoms, didn't converge there. At the same structures, 94 r²SCAN barriers, none of them O₂'s, differed in VASP by 0.05 eV (root mean square; 4% of their mean), and the oxide ion's by 9%. Against the RPA at the same structures, 131 barriers of F, Cl, N₂ and the oxide ion differed by 8% in r²SCAN, 4% in HSE06, 5% in DD-PBE0 and 14% in HISS (root mean squares, over their mean of 1.3 eV). But 31 of a peroxide were on average 5% under the RPA's in r²SCAN, and 28% over it in HSE06, 33% in DD-PBE0 and 55% in HISS. These defects' prefactors weren't tested, and nor was the harmonic approximation.", "lab_check": "We know of no measured barrier or rate that is surely this defect's, so these values are unchecked.", "cell": {"atoms": "Ga48 Zn24 O96", "side_Å": 12.9, "film's_density_g/cm³": 5.08}, "site": "cell 7, site 136, an O that was chosen at random, apart from its cell's others", "charges": [{"charge": "−2", "start": {"it_is": "an oxide ion", "its_anions": [{"atom": "O", "its_metals_(and_how_many_O_each_has)": "Zn at 1.94 Å (4 O), Ga at 2.00 Å (5 O), Zn at 2.03 Å (5 O), Zn at 2.16 Å (5 O)", "Bader_charge_e": -1.29}]}, "other_charges'_lowest_forms,_with_electrons_at_the_conduction_edge": {"0": {"away_Å": 6.0, "over_this_start,_with_that_move_but_no_barrier_eV": {"r²SCAN": 3.03, "HSE06": 3.41, "DD-PBE0": 4.54, "HISS": 4.23, "HSE06, relaxed": 3.42}}, "−1": {"away_Å": 0.3, "over_this_start,_with_that_move_but_no_barrier_eV": {"r²SCAN": 1.26, "HSE06": 1.7, "DD-PBE0": 2.28, "HISS": 2.18, "HSE06, relaxed": 1.7}}}, "search": "22 relaxations at neighbouring places, 26 NEBs and 24 saddles, some of which may be the same", "hops": [{"hop": "the spare oxide ion moves on", "the_spare's_place_moves,_whichever_O_takes_it,_by_Å": 3.16, "saddles_on_the_way": 1, "film's_change": {"furthest_move": "O by 1.90 Å", "move_over_0.5_Å": "4 O and 2 Zn", "bonds_broken": "4 Zn–O", "bonds_made": "2 Zn–O"}, "saddle": {"its_unstable_mode_moves_most": "O", "moving_O's_metals": "Ga at 1.82 Å (5 O), Zn at 1.85 Å (4 O), Zn at 2.38 Å (5 O)", "atoms_within_3.5_Å_of_the_moving_O_xyz": "O 0.00 0.00 0.00; Ga -0.46 -0.47 -1.69; Zn 0.16 1.51 1.06; Zn -2.09 -0.55 1.00; O 0.22 -2.28 -1.22; O -2.24 -1.04 -1.15; Zn 2.35 0.96 -1.08; Zn -0.18 -2.71 0.65; O -1.01 -1.65 2.08; O 1.86 2.18 0.34; O -0.31 1.38 -2.53; O -1.13 2.74 0.14; O 0.48 1.01 2.91; Ga -0.52 2.96 -1.59; Zn 2.18 -2.10 -1.58; Ga -0.09 -0.73 3.34; O -2.65 1.19 1.92", "imaginary_wavenumber_cm⁻¹": 171}, "end": {"it_is": "an oxide ion", "its_anions": [{"atom": "O", "its_metals_(and_how_many_O_each_has)": "Ga at 1.86 Å (5 O), Zn at 1.86 Å (4 O), Zn at 1.95 Å (4 O)", "Bader_charge_e": -1.31}]}, "end_over_the_start_eV": {"r²SCAN": 0.5, "HSE06": 0.52, "DD-PBE0": 0.55, "HISS": 0.61, "HSE06, relaxed": 0.53}, "barrier_eV": {"r²SCAN": 0.88, "HSE06": 0.95, "DD-PBE0": 1.01, "HISS": 1.13, "HSE06, relaxed": 0.96}, "barrier's_range_across_methods": {"eV": 0.24, "percent_of_their_mean": 25}, "zero-point_change_eV": -0.06, "rates": {"100 °C": {"prefactor_THz": 39.0, "log10_of_the_rate_per_second": {"r²SCAN": 1.7, "HSE06": 0.7, "DD-PBE0": 0.0, "HISS": -1.6, "HSE06, relaxed": 0.7}, "range_in_decades": 3.3}, "250 °C": {"prefactor_THz": 31.0, "log10_of_the_rate_per_second": {"r²SCAN": 5.0, "HSE06": 4.3, "DD-PBE0": 3.8, "HISS": 2.6, "HSE06, relaxed": 4.3}, "range_in_decades": 2.4}, "400 °C": {"prefactor_THz": 28.0, "log10_of_the_rate_per_second": {"r²SCAN": 6.8, "HSE06": 6.3, "DD-PBE0": 5.9, "HISS": 5.0, "HSE06, relaxed": 6.3}, "range_in_decades": 1.8}}}, {"hop": "the spare oxide ion moves on", "the_spare's_place_moves,_whichever_O_takes_it,_by_Å": 3.3, "saddles_on_the_way": 3, "film's_change": {"furthest_move": "O by 3.30 Å", "move_over_0.5_Å": "12 O, 4 Ga and 1 Zn", "bonds_broken": "5 Ga–O and 3 Zn–O", "bonds_made": "6 Ga–O and 3 Zn–O"}, "saddle": {"its_unstable_mode_moves_most": "Ga", "moving_O's_metals": "Ga at 1.86 Å (5 O), Zn at 2.03 Å (5 O)", "atoms_within_3.5_Å_of_the_moving_O_xyz": "O 0.00 0.00 0.00; Ga -0.52 0.84 -1.58; Zn -1.73 0.66 0.84; Ga -0.37 -1.94 1.44; O -2.37 0.34 -1.06; O -1.09 -0.56 2.53; O -0.21 2.63 -1.05; O -1.61 -2.49 0.26; Zn -2.34 -1.61 -1.19; O 1.37 -2.41 1.37; O 1.21 0.88 -2.80; O 2.12 0.47 2.42; Zn 2.66 1.63 0.95; O 3.30 0.12 -0.23; Zn 2.92 -1.32 0.96; Ga -0.24 3.31 0.66; Zn 2.67 -0.28 -2.09; Zn 0.27 0.60 3.35; O -1.60 2.54 1.67", "imaginary_wavenumber_cm⁻¹": 70}, "end": {"it_is": "an oxide ion", "its_anions": [{"atom": "O", "its_metals_(and_how_many_O_each_has)": "Ga at 1.86 Å (5 O), Ga at 1.91 Å (4 O), Zn at 2.15 Å (5 O)", "Bader_charge_e": -1.32}]}, "end_over_the_start_eV": {"r²SCAN": 0.49, "HSE06": 0.55, "DD-PBE0": 0.62, "HISS": 0.81, "HSE06, relaxed": 0.55}, "barrier_eV": {"r²SCAN": 1.32, "HSE06": 1.35, "DD-PBE0": 1.4, "HISS": 1.53, "HSE06, relaxed": 1.35}, "barrier's_range_across_methods": {"eV": 0.21, "percent_of_their_mean": 15}, "zero-point_change_eV": -0.06, "rates": {"100 °C": {"prefactor_THz": 34.0, "log10_of_the_rate_per_second": {"r²SCAN": -4.3, "HSE06": -4.8, "DD-PBE0": -5.3, "HISS": -7.1, "HSE06, relaxed": -4.7}, "range_in_decades": 2.8}, "250 °C": {"prefactor_THz": 27.0, "log10_of_the_rate_per_second": {"r²SCAN": 0.7, "HSE06": 0.4, "DD-PBE0": 0.0, "HISS": -1.3, "HSE06, relaxed": 0.4}, "range_in_decades": 2.0}, "400 °C": {"prefactor_THz": 24.0, "log10_of_the_rate_per_second": {"r²SCAN": 3.5, "HSE06": 3.2, "DD-PBE0": 2.9, "HISS": 1.9, "HSE06, relaxed": 3.2}, "range_in_decades": 1.5}}, "notes": ["Much of the cell rearranges on the way, so its barrier and prefactor may depend strongly on the cell's size."]}], "barriers_of_the_other_hops_that_were_found,_in_r²SCAN_at_the_lower_cutoff_eV": [1.32, 1.87, 1.98, 2.08]}, {"charge": "0", "start": {"it_is": "a peroxide ion", "bonds": ["O–O at 1.480 Å"], "its_anions": [{"atom": "O", "its_metals_(and_how_many_O_each_has)": "Ga at 1.94 Å (4 O), Ga at 1.96 Å (4 O)", "Bader_charge_e": -0.75}, {"atom": "O", "its_metals_(and_how_many_O_each_has)": "Ga at 1.89 Å (4 O), Zn at 2.33 Å (6 O)", "Bader_charge_e": -0.65}]}, "other_charges'_lowest_forms,_with_electrons_at_the_conduction_edge": {"−1": {"away_Å": 5.8, "over_this_start,_with_that_move_but_no_barrier_eV": {"r²SCAN": -1.77, "HSE06": -1.71, "DD-PBE0": -2.25, "HISS": -2.05, "HSE06, relaxed": -1.73}}, "−2": {"away_Å": 6.0, "over_this_start,_with_that_move_but_no_barrier_eV": {"r²SCAN": -3.03, "HSE06": -3.41, "DD-PBE0": -4.54, "HISS": -4.23, "HSE06, relaxed": -3.42}}}, "search": "36 relaxations at neighbouring places, 13 NEBs and 19 saddles, some of which may be the same", "hops": [{"hop": "the O–O bond passes to another pair of O", "saddles_on_the_way": 2, "film's_change": {"furthest_move": "O by 2.68 Å", "move_over_0.5_Å": "3 O and 1 Ga", "bonds_broken": "1 Zn–O", "bonds_made": "2 Ga–O"}, "saddle": {"its_unstable_mode_moves_most": "O", "bonds": ["O–O at 1.889 Å", "O–O at 1.915 Å"], "its_anions": [{"atom": "O", "its_metals_(and_how_many_O_each_has)": "Ga at 1.95 Å (4 O), Ga at 2.08 Å (5 O)", "Bader_charge_e": -0.72}, {"atom": "O", "its_metals_(and_how_many_O_each_has)": "Ga at 1.84 Å (4 O), Ga at 1.91 Å (4 O), Zn at 2.39 Å (5 O)", "Bader_charge_e": -1.03}, {"atom": "O", "its_metals_(and_how_many_O_each_has)": "Ga at 1.94 Å (4 O), Ga at 1.97 Å (5 O)", "Bader_charge_e": -1.0}], "moving_O's_metals": "Ga at 1.95 Å (4 O), Ga at 2.08 Å (5 O)", "atoms_within_3.5_Å_of_the_moving_O_xyz": "O 0.00 0.00 0.00; O -1.35 1.02 0.83; O 1.04 -0.92 -1.32; Ga 1.46 -0.59 1.15; Ga -0.75 -1.68 -0.97; Ga 1.00 0.91 -1.96; O 0.75 2.41 -0.80; Ga -0.96 2.51 -0.31; O 0.69 0.23 2.63; O -1.37 -2.37 0.66; O -2.07 -0.75 -1.78; Ga -1.07 0.76 2.63; O 1.63 -2.41 1.28; Zn -3.17 0.63 -0.65; O -2.23 2.08 -1.49; O 3.26 0.00 1.12; O -0.20 0.99 -3.33", "imaginary_wavenumber_cm⁻¹": 233}, "end": {"it_is": "a peroxide ion", "bonds": ["O–O at 1.498 Å"], "its_anions": [{"atom": "O", "its_metals_(and_how_many_O_each_has)": "Ga at 2.10 Å (5 O), Ga at 2.11 Å (5 O)", "Bader_charge_e": -0.71}, {"atom": "O", "its_metals_(and_how_many_O_each_has)": "Ga at 1.90 Å (4 O), Ga at 2.00 Å (4 O), Zn at 2.47 Å (5 O)", "Bader_charge_e": -0.78}]}, "end_over_the_start_eV": {"r²SCAN": 1.01, "HSE06": 1.1, "DD-PBE0": 1.16, "HISS": 1.28, "HSE06, relaxed": 1.1}, "barrier_eV": {"r²SCAN": 1.37, "HSE06": 1.81, "DD-PBE0": 2.0, "HISS": 2.29, "HSE06, relaxed": 1.81}, "barrier's_range_across_methods": {"eV": 0.92, "percent_of_their_mean": 50}, "zero-point_change_eV": -0.05, "rates": {"100 °C": {"prefactor_THz": 30.0, "log10_of_the_rate_per_second": {"r²SCAN": -5.0, "HSE06": -11.0, "DD-PBE0": -13.5, "HISS": -17.4, "HSE06, relaxed": -11.0}, "range_in_decades": 12.4}, "250 °C": {"prefactor_THz": 23.0, "log10_of_the_rate_per_second": {"r²SCAN": 0.2, "HSE06": -4.1, "DD-PBE0": -5.9, "HISS": -8.7, "HSE06, relaxed": -4.1}, "range_in_decades": 8.9}, "400 °C": {"prefactor_THz": 20.0, "log10_of_the_rate_per_second": {"r²SCAN": 3.1, "HSE06": -0.3, "DD-PBE0": -1.6, "HISS": -3.8, "HSE06, relaxed": -0.3}, "range_in_decades": 6.9}}}], "barriers_of_the_other_hops_that_were_found,_in_r²SCAN_at_the_lower_cutoff_eV": [1.49, 1.57, 1.57, 1.58, 1.79, 1.83], "notes": ["r²SCAN's search found a way at about 1.23 eV on which its charge or spin doesn't stay in place, and which isn't counted.", "r²SCAN's search also met a minimum 0.18 eV under the start, with the defect 3.5 Å away and 5 of the atoms moved by over 0.5 Å.", "In r²SCAN, HSE06, DD-PBE0, HISS and relaxed HSE06, another charge's lowest form lies under the top of every hop that was found, so it may sooner change its charge in a film that has free electrons. Doing so in place may take more."]}], "note_on_the_runs": "A run of rough relaxations has up to four, with the time of all and the steps of the longest.", "run_times": ["rough r²SCAN relaxations of a search, in our DFT code, 15 runs (169 atoms): 367 to 2,858 s each on 4 vCPUs (AMD EPYC, Intel Xeon).", "rough r²SCAN bands, with their saddles and descents, in our DFT code, 39 runs (169 atoms): 153 to 5,492 s each on 4 vCPUs (AMD EPYC, AMD EPYC 9755, Intel Xeon).", "r²SCAN saddle search and single point, in our DFT code, 3 runs (169 atoms): 260 to 301 s each on 8 vCPUs (AMD EPYC, AMD EPYC 9755).", "single points in HSE06, DD-PBE0, HISS, with the search for lower states, in our DFT code, 6 runs (169 atoms): 37 to 49 s each on one H100.", "HSE06 saddle search and single point, in our DFT code, 3 runs (169 atoms): 24 to 33 s each on one H100.", "r²SCAN relaxation and single point, in our DFT code, 3 runs (169 atoms): 219 to 260 s each on 8 vCPUs (AMD EPYC, AMD EPYC 9755).", "HSE06 relaxation and single point, in our DFT code, 3 runs (169 atoms): 20 to 31 s each on one H100.", "the whole cell's rough r²SCAN force constants, by finite differences, in our DFT code, 6 runs (169 atoms): 176 to 205 s each on one H100.", "single points in r²SCAN, HSE06, DD-PBE0, HISS, with the search for lower states, in our DFT code, 2 runs (169 atoms): 46 to 53 s each on one H100."]}